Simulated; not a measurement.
{"material": "Cmc2₁ Si₂N₂O(110) on P4₂/mnm MgTa₂O₆(101)", "family": "junctions of semiconductors and insulators", "design": {"substrate": "MgTa2O6", "film": "Si2N2O", "fit": 1}, "method": "One abrupt interface between two stoichiometric slabs in vacuum, at 0 K, with the film strained to the substrate. Indices are on the axes of each space group's standard setting. Each crystal was relaxed beforehand in r²SCAN+rVV10 in VASP. The learned potential PET-MAD ranked its faces and endings, and with D3 chose the arrangement, and but for magnetic metals and some other magnets set the film's thinning and inner displacements and each slab's far face, which DFT holds as they are. r²SCAN+rVV10 in our DFT code (PAW, 480 eV, dipole correction) relaxed up to 6 Å on each side of the interface, and the same atoms of each slab alone, for up to three pairs of endings. The values are those of the pair with the highest work of separation less the cost of its two cuts, which is the potential's less what the bare slabs gain in DFT. Band edges are those of the unstrained bulk crystals in HSE06, plus any spin–orbit shift from r²SCAN in VASP, lined up by the atoms' potentials in each slab's middle, and followed to the interface along any field there.", "check_against_measurements": {"summary": "The valence offsets were compared with published measurements on 103 pairs, whatever face was measured, and the conduction offsets on 40, many of them derived from measured gaps. They were 0.91 and 0.93 eV off (root mean square). Half of the valence offsets were within 0.38 eV, but 19 missed by over 1 eV, and the worst by 3.9 eV. Sorted afterwards, those with a face that is said to be made neutral by a partly filled plane, or with a warning of a field, did no better than predicting no change, and those with a gap of over 6 eV were about 1.2 eV off. The work and the dipole are unchecked. About a fifth of the library was added after this comparison: most of its magnets, ordered alloys and semimetals, every crystal of over 24 atoms, and those with Pr, Nd or a noble gas.", "properties": {"valence offset": {"bar": "missed, with a mean error in a change of 0.92 eV, against a bar of 0.35 and 1.76 for predicting no change", "least_change_taken_as_resolved": "0.95 eV"}, "conduction offset": {"bar": "missed, with a mean error in a change of 0.70 eV, against a bar of 0.35 and 1.42 for predicting no change", "least_change_taken_as_resolved": "0.95 eV"}}}, "warnings": ["Nothing tests how far the two crystals would react in time, or whether this interface could be grown. Other faces, endings or oxygen contents can give very different values."], "caution": "Some of these results are doubtful; see the notes after them.", "substrate": {"formula": "MgTa2O6", "space_group": "P4_2/mnm", "lattice_lengths_A": [4.706, 4.706, 9.176], "face": "(101)", "cells_in_the_ending": 1, "outer_planes_before_relaxing": "MgO₂, Ta₂O₄ at 1.5 Å, Ta₂O₄ at 2.9 Å (the cut goes through a plane of Mg₂O₄, and leaves it partly filled, with MgO₂)", "on_the_relaxed_bare_face": "each element's outermost atom lies at a depth of 0.0 Å for O, 0.4 Å for Mg and 1.5 Å for Ta", "hse06_gap_eV": 4.44, "r2scan_rvv10_gap_without_spin_orbit_coupling_eV": 3.41, "spin_orbit_coupling_included": true, "bare_ionisation_energy_eV": 7.89, "bare_electron_affinity_eV": 3.44}, "film": {"formula": "Si2N2O", "space_group": "Cmc2_1", "lattice_lengths_A": [8.874, 5.489, 4.849], "face": "(110)", "cells_in_the_ending": 1, "outer_planes_before_relaxing": "SiN, O at 0.6 Å, N at 1.2 Å, Si₂ at 1.6 Å", "on_the_relaxed_bare_face": "each element's outermost atom lies at a depth of 0.0 Å for N, 0.4 Å for Si and 0.5 Å for O", "note": "The lattice lengths are the unstrained crystal's, and the bare levels the strained film's.", "hse06_gap_eV": 6.65, "r2scan_rvv10_gap_without_spin_orbit_coupling_eV": 5.54, "spin_orbit_coupling_included": false, "bare_ionisation_energy_eV": 7.72, "bare_electron_affinity_eV": 1.07}, "fit": "2 cells of Si₂N₂O(110) on 1 of MgTa₂O₆(101), with [001] along [010], in 48.5 Å² and 170 atoms; the film is strained by −1.2% and −2.9% in the plane and +0.9% along its normal", "values": {"valence_offset_eV": 0.76, "conduction_offset_eV": 2.97, "work_of_separation_J_per_m2": 2.33, "shortest_distance_across_A": 1.62, "interface_dipole_eV": 0.6, "alignment": "staggered (type II), with the lower conduction edge in MgTa₂O₆ and the higher valence edge in Si₂N₂O"}, "standard_errors": {}, "definitions": {"valence_offset_eV": "The film's valence edge less the substrate's.", "conduction_offset_eV": "The film's conduction edge less the substrate's.", "work_of_separation_J_per_m2": "The energy to part the interface into two relaxed slabs, with the film still strained.", "shortest_distance_across_A": "The shortest distance between an atom of the substrate and one of the film.", "interface_dipole_eV": "How far joining raises the film's levels against the substrate's, from where a common vacuum level puts them."}, "search": ["the learned potential PET-MAD, with D3's dispersion, relaxed 32 placings, and has a work of separation of 2.38 J/m² for this one", "MgTa₂O₆ ends, before relaxing and in one cell of its face, in MgO₂, Ta₂O₄ at 1.5 Å, Ta₂O₄ at 2.9 Å (the cut goes through a plane of Mg₂O₄, and leaves it partly filled, with MgO₂)", "Si₂N₂O ends, before relaxing and in one cell of its face, in SiN, O at 0.6 Å, N at 1.2 Å, Si₂ at 1.6 Å"], "other_endings": [], "bonding": "shortest distance across 1.62 Å (Si–O, the film's atom first); contacts within 1.17 times their covalent radii and 0.7 Å of both atoms' shortest: Si–O 4.1 per nm² at 1.62–1.63 Å, N–Mg 2.1 per nm² at 2.09 Å, O–Mg 2.1 per nm² at 2.10 Å, N–Ta 2.1 per nm² at 2.11 Å", "structure": {"cell_A": [[4.706, 0.0, 0.0], [0.0, 10.312, 0.0], [0.0, 0.0, 53.76]], "symbols": "O Mg O O O Ta Ta O O O O Ta Ta O O O O Mg Mg O O O O Ta Ta O O O O Ta Ta O O O O Mg Mg O O O O Ta Ta O O O O Ta Ta O O O O Mg Mg O O O O Ta Ta O O O O Ta Ta O O O O Mg Mg O O O O Ta Ta O O O O Ta Ta O O O Mg O N Si O N Si Si N O Si N N Si O N Si Si N O Si N N Si O N Si Si N O Si N N Si O N Si Si N O Si N N Si O N Si Si N O Si N N Si O N Si Si N O Si N N Si O N Si Si N O Si N N Si O N Si Si N O Si N", "substrate_atoms": 90, "positions_from_the_learned_potential_A": [[4.17, 10.28, 7.19], [0.15, 1.8, 7.6], [1.29, 3.39, 7.37], [3.35, 2.4, 8.75], [3.88, 7.61, 8.53], [4.54, 9.39, 8.73], [2.14, 4.16, 8.81], [1.37, 5.85, 8.81], [1.13, 0.64, 8.93], [3.34, 10.02, 10.02], [3.77, 4.89, 9.73], [0.02, 6.63, 10.01], [2.4, 1.44, 10.15], [1.37, 3.18, 10.23], [1.0, 8.35, 10.09], [3.75, 2.05, 11.44], [3.34, 7.14, 11.37], [4.66, 3.93, 11.51], [2.32, 8.99, 11.51], [0.97, 5.75, 11.56], [1.41, 0.57, 11.64], [3.24, 4.54, 12.79], [3.81, 9.69, 12.8], [0.0, 1.16, 12.89], [2.35, 6.31, 12.89], [1.4, 8.03, 13.07], [0.95, 2.88, 13.07], [3.3, 1.85, 14.1], [3.76, 7.01, 14.1], [0.0, 8.73, 14.29], [2.35, 3.57, 14.29], [1.46, 5.35, 14.39], [0.9, 0.2, 14.39], [3.76, 4.16, 15.57], [3.3, 9.31, 15.57], [0.0, 6.02, 15.68], [2.35, 0.86, 15.68], [0.95, 7.88, 15.8], [1.4, 2.72, 15.8], [3.25, 6.68, 16.98], [3.81, 1.53, 16.98], [0.0, 3.3, 17.07], [2.35, 8.46, 17.07], [1.4, 10.18, 17.26], [0.95, 5.02, 17.26], [3.3, 4.0, 18.29], [3.76, 9.16, 18.29], [0.0, 0.57, 18.48], [2.35, 5.72, 18.48], [1.46, 7.5, 18.57], [0.9, 2.34, 18.57], [3.76, 6.3, 19.76], [3.3, 1.15, 19.76], [0.0, 8.16, 19.87], [2.35, 3.01, 19.87], [0.95, 10.03, 19.98], [1.4, 4.87, 19.98], [3.25, 8.83, 21.16], [3.81, 3.67, 21.16], [0.0, 5.45, 21.26], [2.35, 0.3, 21.26], [1.4, 2.01, 21.45], [0.95, 7.17, 21.45], [3.3, 6.15, 22.48], [3.76, 0.99, 22.48], [0.0, 2.71, 22.71], [2.36, 7.86, 22.62], [1.48, 9.63, 22.77], [0.87, 4.52, 22.79], [3.77, 8.42, 23.89], [3.26, 3.31, 23.94], [0.02, 10.3, 23.97], [2.35, 5.13, 24.05], [0.97, 1.93, 24.18], [1.45, 6.99, 24.22], [3.33, 0.7, 25.2], [3.85, 5.67, 25.39], [4.61, 7.39, 25.34], [2.38, 2.58, 25.58], [1.44, 4.22, 25.9], [0.82, 9.28, 25.62], [3.25, 8.26, 26.47], [3.86, 3.15, 26.64], [4.68, 4.84, 27.15], [2.34, 10.0, 26.4], [1.56, 1.4, 26.85], [0.51, 6.81, 27.17], [2.97, 5.06, 28.0], [4.25, 8.23, 28.32], [2.95, 9.9, 28.22], [2.97, 5.79, 46.57], [4.48, 6.14, 46.17], [0.38, 7.62, 46.06], [0.66, 5.01, 45.34], [2.34, 5.2, 45.14], [4.67, 8.68, 44.87], [3.0, 3.69, 44.6], [2.61, 6.24, 43.87], [2.32, 7.77, 43.44], [0.65, 8.14, 43.39], [3.0, 8.03, 41.89], [4.67, 8.38, 41.84], [0.27, 4.73, 41.33], [0.66, 7.3, 40.7], [2.32, 7.51, 40.4], [4.67, 5.82, 40.18], [3.01, 6.03, 39.88], [2.63, 8.61, 39.25], [2.32, 4.96, 38.74], [0.65, 5.31, 38.69], [3.01, 5.17, 37.18], [4.67, 5.52, 37.13], [0.27, 7.03, 36.63], [0.66, 4.45, 35.99], [2.32, 4.66, 35.69], [4.67, 8.13, 35.47], [3.01, 8.33, 35.17], [2.63, 5.75, 34.54], [2.31, 7.25, 34.04], [0.64, 7.56, 34.0], [3.0, 7.48, 32.49], [4.66, 7.84, 32.45], [0.34, 4.21, 31.88], [0.64, 6.8, 31.22], [2.33, 6.93, 31.02], [4.68, 5.27, 30.7], [2.99, 5.44, 30.58], [2.79, 8.02, 29.84], [2.3, 4.46, 29.35], [0.63, 4.75, 29.16], [2.97, 0.63, 46.57], [4.48, 0.99, 46.17], [0.38, 2.46, 46.06], [0.66, 10.16, 45.34], [2.34, 0.05, 45.14], [4.67, 3.53, 44.87], [3.0, 8.84, 44.6], [2.61, 1.08, 43.87], [2.32, 2.62, 43.44], [0.65, 2.98, 43.39], [3.0, 2.87, 41.89], [4.67, 3.22, 41.84], [0.27, 9.88, 41.33], [0.66, 2.14, 40.7], [2.32, 2.35, 40.4], [4.67, 0.67, 40.18], [3.01, 0.88, 39.88], [2.63, 3.45, 39.25], [2.32, 10.11, 38.74], [0.65, 0.16, 38.69], [3.01, 0.01, 37.18], [4.67, 0.37, 37.13], [0.27, 1.88, 36.63], [0.66, 9.6, 35.99], [2.32, 9.81, 35.69], [4.67, 2.97, 35.47], [3.01, 3.18, 35.17], [2.63, 0.6, 34.54], [2.31, 2.11, 34.02], [0.65, 2.48, 33.98], [2.99, 2.43, 32.48], [4.67, 2.72, 32.41], [0.21, 9.41, 32.18], [0.63, 1.62, 31.28], [2.3, 1.86, 31.0], [4.65, 0.08, 30.88], [2.96, 0.32, 30.72], [2.62, 2.92, 29.79], [2.21, 9.59, 29.62], [0.58, 9.6, 29.53]], "relaxed_positions_A": [[4.17, 10.28, 7.19], [0.15, 1.8, 7.6], [1.29, 3.39, 7.37], [3.35, 2.4, 8.75], [3.88, 7.61, 8.53], [4.54, 9.39, 8.73], [2.14, 4.16, 8.81], [1.37, 5.85, 8.81], [1.13, 0.64, 8.93], [3.34, 10.02, 10.02], [3.77, 4.89, 9.73], [0.02, 6.63, 10.01], [2.4, 1.44, 10.15], [1.37, 3.18, 10.23], [1.0, 8.35, 10.09], [3.75, 2.05, 11.44], [3.34, 7.14, 11.37], [4.66, 3.93, 11.51], [2.32, 8.99, 11.51], [0.97, 5.75, 11.56], [1.41, 0.57, 11.64], [3.24, 4.54, 12.79], [3.81, 9.69, 12.8], [0.0, 1.16, 12.89], [2.35, 6.31, 12.89], [1.4, 8.03, 13.07], [0.95, 2.88, 13.07], [3.3, 1.85, 14.1], [3.76, 7.01, 14.1], [0.0, 8.73, 14.29], [2.35, 3.57, 14.29], [1.46, 5.35, 14.39], [0.9, 0.2, 14.39], [3.76, 4.16, 15.57], [3.3, 9.31, 15.57], [0.0, 6.02, 15.68], [2.35, 0.86, 15.68], [0.95, 7.88, 15.8], [1.4, 2.72, 15.8], [3.25, 6.68, 16.98], [3.81, 1.53, 16.98], [0.0, 3.3, 17.07], [2.35, 8.46, 17.07], [1.4, 10.18, 17.26], [0.95, 5.02, 17.26], [3.3, 4.0, 18.29], [3.76, 9.16, 18.29], [0.0, 0.57, 18.48], [2.35, 5.72, 18.48], [1.46, 7.5, 18.57], [0.9, 2.34, 18.57], [3.76, 6.3, 19.76], [3.3, 1.15, 19.76], [0.0, 8.16, 19.87], [2.35, 3.01, 19.87], [0.95, 10.03, 19.98], [1.4, 4.87, 19.98], [3.25, 8.83, 21.16], [3.81, 3.67, 21.16], [0.0, 5.45, 21.26], [2.35, 0.3, 21.26], [1.4, 2.01, 21.45], [0.95, 7.17, 21.45], [3.3, 6.15, 22.48], [3.76, 0.99, 22.48], [0.0, 2.71, 22.72], [2.36, 7.86, 22.63], [1.47, 9.63, 22.77], [0.88, 4.52, 22.79], [3.76, 8.43, 23.9], [3.26, 3.31, 23.94], [0.02, 10.3, 23.98], [2.35, 5.14, 24.06], [0.97, 1.93, 24.18], [1.44, 7.0, 24.21], [3.32, 0.7, 25.21], [3.85, 5.68, 25.39], [4.6, 7.41, 25.36], [2.4, 2.58, 25.59], [1.43, 4.22, 25.9], [0.82, 9.29, 25.64], [3.24, 8.26, 26.48], [3.87, 3.15, 26.64], [4.68, 4.86, 27.17], [2.34, 10.02, 26.42], [1.55, 1.42, 26.86], [0.52, 6.82, 27.18], [2.97, 5.06, 27.99], [4.27, 8.25, 28.34], [2.99, 9.93, 28.22], [2.98, 5.8, 46.59], [4.49, 6.15, 46.19], [0.39, 7.63, 46.07], [0.67, 5.02, 45.36], [2.36, 5.21, 45.15], [4.68, 8.69, 44.88], [3.01, 3.7, 44.62], [2.62, 6.25, 43.89], [2.33, 7.78, 43.45], [0.66, 8.15, 43.41], [3.02, 8.04, 41.9], [4.68, 8.39, 41.85], [0.28, 4.74, 41.35], [0.67, 7.31, 40.72], [2.33, 7.52, 40.42], [4.68, 5.83, 40.2], [3.02, 6.04, 39.9], [2.64, 8.62, 39.26], [2.33, 4.97, 38.75], [0.66, 5.32, 38.7], [3.02, 5.18, 37.2], [4.68, 5.53, 37.15], [0.28, 7.04, 36.64], [0.67, 4.46, 36.01], [2.33, 4.67, 35.71], [4.68, 8.14, 35.49], [3.02, 8.34, 35.19], [2.64, 5.76, 34.55], [2.32, 7.26, 34.06], [0.65, 7.57, 34.01], [3.01, 7.49, 32.51], [4.68, 7.86, 32.47], [0.35, 4.23, 31.89], [0.65, 6.83, 31.22], [2.34, 6.96, 31.03], [4.69, 5.29, 30.72], [3.0, 5.47, 30.57], [2.81, 8.04, 29.84], [2.3, 4.47, 29.36], [0.63, 4.76, 29.17], [2.98, 0.64, 46.59], [4.49, 1.0, 46.19], [0.39, 2.47, 46.07], [0.67, 10.17, 45.36], [2.36, 0.06, 45.15], [4.68, 3.54, 44.88], [3.01, 8.85, 44.62], [2.62, 1.09, 43.89], [2.33, 2.63, 43.45], [0.66, 2.99, 43.41], [3.02, 2.88, 41.9], [4.68, 3.23, 41.85], [0.28, 9.89, 41.35], [0.67, 2.15, 40.72], [2.33, 2.36, 40.42], [4.68, 0.68, 40.2], [3.02, 0.89, 39.9], [2.64, 3.46, 39.26], [2.33, 10.12, 38.75], [0.66, 0.17, 38.7], [3.02, 0.02, 37.2], [4.68, 0.38, 37.15], [0.28, 1.88, 36.64], [0.67, 9.61, 36.01], [2.33, 9.82, 35.71], [4.68, 2.98, 35.49], [3.02, 3.19, 35.19], [2.64, 0.61, 34.55], [2.33, 2.12, 34.04], [0.66, 2.49, 33.99], [3.0, 2.44, 32.49], [4.68, 2.73, 32.43], [0.23, 9.42, 32.16], [0.65, 1.64, 31.28], [2.31, 1.88, 31.01], [4.67, 0.11, 30.88], [2.98, 0.35, 30.71], [2.64, 2.93, 29.78], [2.23, 9.61, 29.62], [0.6, 9.64, 29.52]], "largest_force_eV_per_A": 0.026}, "notes_on_the_results": {"warnings": ["MgTa₂O₆'s bare levels, and so the dipole, are those of its partly filled plane, and may be far from a real surface's. So may the line-up, where the crystals hardly bond.", "The joined cell has rearranged, moving an atom of Mg in MgTa₂O₆ by 2.1 Å, and another search could end elsewhere.", "The crystals have begun to react or mix, and the values include that. These atoms have lost at least half of their shortest bonds to their own crystal, and are bonded to the other: 1 O of MgTa₂O₆ (from Mg to Si)."]}, "run_times": ["structure search with the learned potential PET-MAD and D3 (170 atoms): 473 s on 16 vCPUs (AMD EPYC).", "r²SCAN+rVV10 potentials and edges of a bulk crystal in our DFT code, 2 runs (10 to 18 atoms): 7 to 12 s each on 16 vCPUs (AMD EPYC).", "HSE06 band edges of a bulk crystal in our DFT code, 2 runs (10 to 18 atoms): 7 to 15 s each on 16 vCPUs (AMD EPYC, Intel Xeon).", "r²SCAN+rVV10 relaxation of a slab in our DFT code, 3 runs (80 to 170 atoms): 59 to 814 s each on 16 vCPUs (Intel Xeon).", "r²SCAN+rVV10 single point of a slab in our DFT code, 3 runs (80 to 170 atoms): 36 to 199 s each on 16 vCPUs (Intel Xeon)."]}